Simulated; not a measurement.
{"material": "P-3m1 Co₂AlSi₂(11-20) on P6₃/mmc MoS₂(0001)", "family": "metals on semiconductors and insulators", "design": {"substrate": "MoS2", "film": "Co2AlSi2", "fit": 1}, "method": "One abrupt interface between two stoichiometric slabs in vacuum, at 0 K, with the film strained to the substrate. Indices are on the axes of each space group's standard setting. Each crystal was relaxed beforehand in r²SCAN+rVV10 in VASP. The learned potential PET-MAD ranked its faces and endings, and with D3 chose the arrangement, and but for magnetic metals and some other magnets set the film's thinning and inner displacements and each slab's far face, which DFT holds as they are. r²SCAN+rVV10 in our DFT code (PAW, 480 eV, dipole correction) relaxed up to 6 Å on each side of the interface, and the same atoms of each slab alone, for up to three pairs of endings. The values are those of the pair with the highest work of separation less the cost of its two cuts, which is the potential's less what the bare slabs gain in DFT. Band edges are those of the unstrained bulk crystals in HSE06, plus any spin–orbit shift from r²SCAN in VASP, lined up by the atoms' potentials in each slab's middle, and followed to the interface along any field there.", "check_against_measurements": {"summary": "The barriers were compared with published measurements on 249 pairs, whatever face was measured and with a pair's two barriers related by its measured gap, and were 0.45 eV off for electrons and 0.53 for holes (root mean square), with the largest misses on wide gaps. Their differences between two substrates under one metal beat predicting none, though for electrons only narrowly without the gaps of over 5 eV, but those between two metals on one substrate didn't: they were 0.44 eV off against 0.38, though 70% of those measured at 0.2 eV or more had the right sign. The works were compared with those of 62 pairs, mostly from liquid drops on ceramics or glass and then raised by 28% (the median by which the solid metals' calculated surface energies exceed their liquids' measured surface tensions), and were 0.76 J/m² too high on average, most of all on nitrides, SiC and diamond, and their differences were worse than predicting none (1.04 against 0.54 J/m²). The dipole is unchecked. Where two metals' barriers were calculated to differ by 0.65 eV or more, the measured difference was typically a third of that, so a ranking of metals is the calculation's, and may not hold in real contacts. The 25 electron barriers that were calculated at 0.6 eV or less, with 1.5 eV or more for holes, were 0.5 eV too low on average. About a fifth of the library was added after this comparison: most of its magnets, ordered alloys and semimetals, every crystal of over 24 atoms, and those with Pr, Nd or a noble gas. Eleven electron barriers with those metals, seven of them Cr's, were then 0.77 eV off, or 0.43 without Cr on BN, which was 2.2 eV too low. Three more were stopped unfinished.", "properties": {"electron barrier": {"bar": "missed, with an error in a change of substrate of 0.63 eV, against a bar of 0.40 and 1.31 for predicting no change", "least_change_taken_as_resolved": "0.65 eV"}, "hole barrier": {"bar": "missed, with an error in a change of substrate of 0.80 eV, against a bar of 0.40 and 1.71 for predicting no change", "least_change_taken_as_resolved": "0.8 eV"}}, "failed": {"a barrier's change between two metals on one substrate": "an error of 0.44 eV, against a bar of 0.40 and 0.38 for predicting no change", "work of separation": "an error in a change of 1.04 J/m², against a bar of 0.45 and 0.54 for predicting no change"}}, "known_limit": "Against measurements of liquid metals on crystals with a gap, this method's works of separation did worse than predicting no change. They are those of ideal, clean faces, and can be many times the measured ones, above all on diamond, SiC and nitrides.", "warnings": ["Nothing tests how far the two crystals would react in time, or whether this interface could be grown. Other faces, endings or oxygen contents can give very different values."], "substrate": {"formula": "MoS2", "space_group": "P6_3/mmc", "lattice_lengths_A": [3.175, 3.175, 12.402], "face": "(0001)", "cells_in_the_ending": 1, "outer_planes_before_relaxing": "S, Mo at 1.6 Å", "on_the_relaxed_bare_face": "each element's outermost atom lies at a depth of 0.0 Å for S and 1.6 Å for Mo", "hse06_gap_eV": 1.45, "r2scan_rvv10_gap_without_spin_orbit_coupling_eV": 1.01, "spin_orbit_coupling_included": true, "bare_ionisation_energy_eV": 5.73, "bare_electron_affinity_eV": 4.29}, "film": {"formula": "Co2AlSi2", "space_group": "P-3m1", "lattice_lengths_A": [3.884, 3.884, 4.58], "face": "(11-20)", "cells_in_the_ending": 1, "outer_planes_before_relaxing": "Co₂AlSi₂, Co₂AlSi₂ at 1.9 Å", "on_the_relaxed_bare_face": "each element's outermost atom lies at a depth of 0.0 Å for Al, 0.2 Å for Co and 0.2 Å for Si", "note": "The lattice lengths are the unstrained crystal's, and the bare levels the strained film's.", "bare_work_function_eV": 4.99}, "fit": "3 cells of Co₂AlSi₂(11-20) on 11 of MoS₂(0001), with [1-101] along [5-4-10], in 96.0 Å² and 222 atoms; the film is strained by +3.4% and +0.4% in the plane and −1.0% along its normal", "values": {"electron_barrier_eV": 0.51, "hole_barrier_eV": 0.93, "work_of_separation_J_per_m2": 0.82, "shortest_distance_across_A": 2.17, "interface_dipole_eV": 0.18}, "standard_errors": {}, "definitions": {"electron_barrier_eV": "The substrate's conduction edge less the Fermi level.", "hole_barrier_eV": "The Fermi level less the substrate's valence edge.", "work_of_separation_J_per_m2": "The energy to part the interface into two relaxed slabs, with the film still strained.", "shortest_distance_across_A": "The shortest distance between an atom of the substrate and one of the film.", "interface_dipole_eV": "How far joining raises the film's levels against the substrate's, from where a common vacuum level puts them."}, "search": ["the learned potential PET-MAD, with D3's dispersion, relaxed 32 placings, and has a work of separation of 1.03 J/m² for this one", "MoS₂ ends, before relaxing and in one cell of its face, in S, Mo at 1.6 Å", "Co₂AlSi₂ ends, before relaxing and in one cell of its face, in Co₂AlSi₂, Co₂AlSi₂ at 1.9 Å"], "other_endings": [], "bonding": "shortest distance across 2.17 Å (Co–S, the film's atom first); contacts within 1.17 times their covalent radii and 0.7 Å of both atoms' shortest: Co–S 6.2 per nm² at 2.17–2.38 Å, Al–S 1.0 per nm² at 2.58 Å", "structure": {"cell_A": [[-1.587, 8.248, 0.0], [-11.112, -2.749, 0.0], [0.0, 0.0, 48.0]], "symbols": "S Mo S S Mo S S Mo S S Mo S S Mo S S Mo S S Mo S S Mo S S Mo S S Mo S S Mo S S Mo S S Mo S S Mo S S Mo S S Mo S S Mo S S Mo S S Mo S S Mo S S Mo S S Mo S S Mo S S Mo S S Mo S S Mo S S Mo S S Mo S S Mo S S Mo S S Mo S S Mo S S Mo S S Mo S S Mo S S Mo S S Mo S S Mo S S Mo S S Mo S S Mo S S Mo S S Mo S S Mo S Co Co Al Si Si Co Co Al Si Si Co Co Al Si Si Co Co Al Si Si Co Co Al Si Si Co Co Al Si Si Co Co Al Si Si Co Co Al Si Si Co Co Al Si Si Co Co Al Si Si Co Co Al Si Si Co Co Al Si Si Co Co Al Si Si Co Co Al Si Si Co Co Al Si Si Co Co Al Si Si Co Co Al Si Si Co Co Al Si Si", "substrate_atoms": 132, "positions_from_the_learned_potential_A": [[-7.94, 0.92, 7.21], [-9.53, 1.83, 8.76], [-7.94, 0.92, 10.32], [-9.52, 1.83, 13.37], [-7.94, 0.92, 14.92], [-9.52, 1.83, 16.48], [-7.94, 0.92, 19.57], [-9.52, 1.83, 21.13], [-7.94, 0.92, 22.68], [-9.52, 1.83, 25.68], [-7.95, 0.94, 27.28], [-9.58, 1.95, 28.83], [-9.53, 3.67, 7.21], [-11.11, 4.58, 8.76], [-9.53, 3.67, 10.32], [-11.11, 4.58, 13.37], [-9.52, 3.67, 14.92], [-11.11, 4.58, 16.48], [-9.52, 3.67, 19.57], [-11.11, 4.58, 21.13], [-9.52, 3.67, 22.68], [-11.14, 4.57, 25.64], [-9.54, 3.7, 27.19], [-11.1, 4.62, 28.75], [-4.76, 0.92, 7.21], [-6.35, 1.83, 8.76], [-4.76, 0.92, 10.32], [-6.35, 1.83, 13.37], [-4.76, 0.92, 14.92], [-6.35, 1.83, 16.48], [-4.76, 0.92, 19.57], [-6.35, 1.83, 21.13], [-4.76, 0.92, 22.68], [-6.37, 1.83, 25.7], [-4.73, 0.92, 27.17], [-6.26, 1.72, 28.87], [-6.35, 3.67, 7.21], [-7.94, 4.58, 8.76], [-6.35, 3.67, 10.32], [-7.94, 4.58, 13.37], [-6.35, 3.67, 14.92], [-7.94, 4.58, 16.48], [-6.35, 3.67, 19.57], [-7.94, 4.58, 21.13], [-6.35, 3.67, 22.68], [-7.91, 4.57, 25.65], [-6.37, 3.64, 27.28], [-8.0, 4.61, 28.78], [-7.94, 6.42, 7.21], [-7.94, -0.92, 8.76], [-7.94, 6.42, 10.32], [-7.94, -0.92, 13.37], [-7.94, 6.42, 14.92], [-7.94, -0.92, 16.48], [-7.94, 6.42, 19.57], [-7.94, -0.92, 21.13], [-7.94, 6.42, 22.68], [-7.94, -0.87, 25.67], [-7.95, 6.41, 27.19], [-7.96, -0.92, 28.81], [-1.59, 0.92, 7.21], [-3.18, 1.83, 8.76], [-1.59, 0.92, 10.32], [-3.17, 1.83, 13.37], [-1.59, 0.92, 14.92], [-3.17, 1.83, 16.48], [-1.59, 0.92, 19.57], [-3.17, 1.83, 21.13], [-1.59, 0.92, 22.68], [-3.15, 1.86, 25.64], [-1.58, 0.9, 27.19], [-3.15, 1.8, 28.77], [-3.18, 3.67, 7.21], [-4.76, 4.58, 8.76], [-3.18, 3.67, 10.32], [-4.76, 4.58, 13.37], [-3.17, 3.67, 14.92], [-4.76, 4.58, 16.48], [-3.17, 3.67, 19.57], [-4.76, 4.58, 21.13], [-3.17, 3.67, 22.68], [-4.78, 4.54, 25.7], [-3.19, 3.65, 27.28], [-4.84, 4.67, 28.87], [-4.76, 6.42, 7.21], [-4.76, -0.92, 8.76], [-4.76, 6.42, 10.32], [-4.76, -0.92, 13.37], [-4.76, 6.42, 14.92], [-4.76, -0.92, 16.48], [-4.76, 6.42, 19.57], [-4.76, -0.92, 21.13], [-4.76, 6.42, 22.68], [-4.76, -0.92, 25.61], [-4.75, 6.41, 27.18], [-4.74, -0.91, 28.66], [-9.53, -1.83, 7.21], [-11.11, -0.92, 8.76], [-9.53, -1.83, 10.32], [-11.11, -0.92, 13.37], [-9.52, -1.83, 14.92], [-11.11, -0.92, 16.48], [-9.52, -1.83, 19.57], [-11.11, -0.92, 21.13], [-9.52, -1.83, 22.68], [-11.11, -0.91, 25.63], [-9.53, -1.83, 27.19], [-11.1, -0.95, 28.75], [-11.11, 0.92, 7.21], [-1.59, 4.58, 8.76], [-11.11, 0.92, 10.32], [-1.59, 4.58, 13.37], [-11.11, 0.92, 14.92], [-1.59, 4.58, 16.48], [-11.11, 0.92, 19.57], [-1.59, 4.58, 21.13], [-11.11, 0.92, 22.68], [-1.61, 4.55, 25.7], [-11.1, 0.9, 27.23], [-1.55, 4.46, 28.86], [-1.59, 6.42, 7.21], [-3.18, 7.33, 8.76], [-1.59, 6.42, 10.32], [-3.17, 7.33, 13.37], [-1.59, 6.42, 14.92], [-3.17, 7.33, 16.48], [-1.59, 6.42, 19.57], [-3.17, 7.33, 21.13], [-1.59, 6.42, 22.68], [-3.14, 7.3, 25.65], [-1.58, 6.36, 27.25], [-3.17, 7.31, 28.8], [-4.49, 3.97, 40.61], [-10.91, 4.24, 40.61], [-11.13, 1.81, 40.79], [-2.43, 2.98, 40.59], [-1.86, 7.98, 40.59], [-3.13, 7.16, 38.73], [-1.15, 3.8, 38.73], [-9.81, 5.02, 38.72], [-12.17, 3.49, 38.81], [-3.23, 4.72, 38.8], [-4.45, 3.97, 36.82], [-10.94, 4.23, 36.82], [-11.14, 1.81, 36.83], [-2.38, 3.06, 36.84], [-1.9, 7.9, 36.84], [-3.12, 7.19, 34.89], [-1.15, 3.76, 34.9], [-9.82, 5.02, 34.91], [-12.17, 3.51, 34.9], [-3.21, 4.72, 34.92], [-4.45, 3.97, 33.04], [-10.91, 4.25, 32.93], [-11.13, 1.81, 32.99], [-2.37, 3.04, 32.99], [-1.92, 7.95, 32.95], [-3.18, 7.26, 30.98], [-1.2, 3.91, 31.03], [-1.43, 1.45, 30.88], [-12.21, 3.5, 31.28], [-3.16, 4.85, 31.4], [-8.72, 5.8, 40.61], [-2.44, 0.58, 40.61], [-4.25, 6.39, 40.79], [-6.66, 4.81, 40.59], [-4.51, 1.57, 40.59], [-5.78, 0.74, 38.73], [-5.39, 5.63, 38.73], [-1.35, 1.35, 38.72], [-3.7, -0.17, 38.81], [-7.46, 6.55, 38.8], [-8.69, 5.81, 36.82], [-2.48, 0.56, 36.82], [-4.26, 6.39, 36.83], [-6.62, 4.89, 36.84], [-4.54, 1.49, 36.84], [-5.77, 0.76, 34.91], [-5.39, 5.62, 34.91], [-1.35, 1.35, 34.91], [-3.7, -0.16, 34.92], [-7.46, 6.53, 34.92], [-8.69, 5.77, 32.95], [-2.48, 0.6, 32.94], [-4.32, 6.45, 32.99], [-6.6, 4.85, 32.99], [-4.56, 1.52, 32.98], [-5.87, 0.87, 31.03], [-5.31, 5.49, 31.02], [-5.57, 3.18, 31.07], [-3.79, -0.2, 31.22], [-7.36, 6.58, 31.26], [-11.37, -0.62, 40.61], [-6.68, 2.41, 40.61], [-6.9, -0.02, 40.79], [-9.31, -1.61, 40.59], [-8.74, 3.4, 40.59], [-10.01, 2.58, 38.73], [-8.03, -0.79, 38.73], [-5.58, 3.18, 38.72], [-7.93, 1.66, 38.81], [-10.11, 0.13, 38.8], [-11.33, -0.61, 36.82], [-6.71, 2.4, 36.82], [-6.91, -0.02, 36.83], [-9.26, -1.53, 36.84], [-8.78, 3.32, 36.84], [-10.01, 2.61, 34.9], [-8.05, -0.82, 34.9], [-5.58, 3.18, 34.94], [-7.95, 1.66, 34.93], [-10.1, 0.12, 34.9], [-11.36, -0.63, 32.92], [-6.72, 2.41, 33.03], [-6.85, -0.06, 33.0], [-9.24, -1.57, 32.94], [-8.79, 3.33, 33.0], [-9.98, 2.46, 31.02], [-7.97, -0.88, 30.98], [-9.69, 4.91, 30.88], [-8.0, 1.54, 31.39], [-10.06, 0.13, 31.26]], "relaxed_positions_A": [[-7.94, 0.92, 7.21], [-9.53, 1.83, 8.76], [-7.94, 0.92, 10.32], [-9.52, 1.83, 13.37], [-7.94, 0.92, 14.92], [-9.52, 1.83, 16.48], [-7.94, 0.92, 19.57], [-9.52, 1.83, 21.13], [-7.94, 0.92, 22.68], [-9.5, 1.86, 25.71], [-7.94, 0.95, 27.3], [-9.58, 1.96, 28.85], [-9.53, 3.67, 7.21], [-11.11, 4.58, 8.76], [-9.53, 3.67, 10.32], [-11.11, 4.58, 13.37], [-9.52, 3.67, 14.92], [-11.11, 4.58, 16.48], [-9.52, 3.67, 19.57], [-11.11, 4.58, 21.13], [-9.52, 3.67, 22.68], [-11.12, 4.58, 25.67], [-9.51, 3.71, 27.22], [-11.07, 4.65, 28.79], [-4.76, 0.92, 7.21], [-6.35, 1.83, 8.76], [-4.76, 0.92, 10.32], [-6.35, 1.83, 13.37], [-4.76, 0.92, 14.92], [-6.35, 1.83, 16.48], [-4.76, 0.92, 19.57], [-6.35, 1.83, 21.13], [-4.76, 0.92, 22.68], [-6.35, 1.85, 25.73], [-4.72, 0.93, 27.2], [-6.25, 1.72, 28.91], [-6.35, 3.67, 7.21], [-7.94, 4.58, 8.76], [-6.35, 3.67, 10.32], [-7.94, 4.58, 13.37], [-6.35, 3.67, 14.92], [-7.94, 4.58, 16.48], [-6.35, 3.67, 19.57], [-7.94, 4.58, 21.13], [-6.35, 3.67, 22.68], [-7.89, 4.59, 25.69], [-6.35, 3.66, 27.3], [-7.97, 4.62, 28.81], [-7.94, 6.42, 7.21], [-7.94, -0.92, 8.76], [-7.94, 6.42, 10.32], [-7.94, -0.92, 13.37], [-7.94, 6.42, 14.92], [-7.94, -0.92, 16.48], [-7.94, 6.42, 19.57], [-7.94, -0.92, 21.13], [-7.94, 6.42, 22.68], [-7.92, -0.86, 25.7], [-7.93, 6.43, 27.22], [-7.95, -0.9, 28.84], [-1.59, 0.92, 7.21], [-3.18, 1.83, 8.76], [-1.59, 0.92, 10.32], [-3.17, 1.83, 13.37], [-1.59, 0.92, 14.92], [-3.17, 1.83, 16.48], [-1.59, 0.92, 19.57], [-3.17, 1.83, 21.13], [-1.59, 0.92, 22.68], [-3.14, 1.88, 25.68], [-1.56, 0.91, 27.22], [-3.13, 1.81, 28.81], [-3.18, 3.67, 7.21], [-4.76, 4.58, 8.76], [-3.18, 3.67, 10.32], [-4.76, 4.58, 13.37], [-3.17, 3.67, 14.92], [-4.76, 4.58, 16.48], [-3.17, 3.67, 19.57], [-4.76, 4.58, 21.13], [-3.17, 3.67, 22.68], [-4.77, 4.56, 25.73], [-3.18, 3.67, 27.31], [-4.84, 4.7, 28.89], [-4.76, 6.42, 7.21], [-4.76, -0.92, 8.76], [-4.76, 6.42, 10.32], [-4.76, -0.92, 13.37], [-4.76, 6.42, 14.92], [-4.76, -0.92, 16.48], [-4.76, 6.42, 19.57], [-4.76, -0.92, 21.13], [-4.76, 6.42, 22.68], [-4.75, -0.9, 25.64], [-4.74, 6.44, 27.2], [-4.72, -0.89, 28.7], [-9.53, -1.83, 7.21], [-11.11, -0.92, 8.76], [-9.53, -1.83, 10.32], [-11.11, -0.92, 13.37], [-9.52, -1.83, 14.92], [-11.11, -0.92, 16.48], [-9.52, -1.83, 19.57], [-11.11, -0.92, 21.13], [-9.52, -1.83, 22.68], [-11.1, -0.9, 25.65], [-9.51, -1.82, 27.2], [-11.07, -0.93, 28.76], [-11.11, 0.92, 7.21], [-1.59, 4.58, 8.76], [-11.11, 0.92, 10.32], [-1.59, 4.58, 13.37], [-11.11, 0.92, 14.92], [-1.59, 4.58, 16.48], [-11.11, 0.92, 19.57], [-1.59, 4.58, 21.13], [-11.11, 0.92, 22.68], [-1.6, 4.56, 25.73], [-11.09, 0.92, 27.24], [-1.53, 4.46, 28.88], [-1.59, 6.42, 7.21], [-3.18, 7.33, 8.76], [-1.59, 6.42, 10.32], [-3.17, 7.33, 13.37], [-1.59, 6.42, 14.92], [-3.17, 7.33, 16.48], [-1.59, 6.42, 19.57], [-3.17, 7.33, 21.13], [-1.59, 6.42, 22.68], [-3.12, 7.32, 25.69], [-1.56, 6.38, 27.28], [-3.15, 7.32, 28.84], [-4.5, 3.96, 40.68], [-10.93, 4.23, 40.68], [-11.14, 1.8, 40.86], [-2.44, 2.97, 40.67], [-1.87, 7.97, 40.67], [-3.15, 7.15, 38.8], [-1.17, 3.78, 38.81], [-9.83, 5.01, 38.79], [-12.18, 3.48, 38.88], [-3.24, 4.7, 38.88], [-4.47, 3.96, 36.89], [-10.96, 4.22, 36.89], [-11.15, 1.8, 36.9], [-2.4, 3.05, 36.91], [-1.91, 7.89, 36.91], [-3.13, 7.18, 34.96], [-1.17, 3.75, 34.97], [-9.82, 5.01, 34.98], [-12.19, 3.49, 34.98], [-3.23, 4.7, 35.0], [-4.47, 3.97, 33.09], [-10.93, 4.24, 33.0], [-11.15, 1.8, 33.05], [-2.4, 3.03, 33.06], [-1.93, 7.94, 33.03], [-3.2, 7.22, 31.01], [-1.22, 3.91, 31.06], [-1.44, 1.43, 31.0], [-12.23, 3.48, 31.35], [-3.18, 4.81, 31.44], [-8.74, 5.79, 40.68], [-2.46, 0.57, 40.68], [-4.27, 6.38, 40.86], [-6.67, 4.8, 40.67], [-4.52, 1.56, 40.67], [-5.79, 0.73, 38.8], [-5.4, 5.62, 38.81], [-1.36, 1.34, 38.79], [-3.71, -0.18, 38.88], [-7.48, 6.54, 38.88], [-8.7, 5.8, 36.89], [-2.49, 0.55, 36.89], [-4.27, 6.38, 36.9], [-6.63, 4.88, 36.91], [-4.56, 1.48, 36.91], [-5.78, 0.75, 34.97], [-5.41, 5.6, 34.97], [-1.37, 1.34, 34.97], [-3.72, -0.17, 35.0], [-7.47, 6.53, 35.0], [-8.7, 5.77, 33.01], [-2.5, 0.58, 33.01], [-4.32, 6.42, 33.06], [-6.63, 4.84, 33.07], [-4.57, 1.51, 33.06], [-5.88, 0.83, 31.08], [-5.33, 5.5, 31.07], [-5.6, 3.17, 31.17], [-3.8, -0.21, 31.28], [-7.39, 6.55, 31.31], [-11.38, -0.63, 40.68], [-6.69, 2.4, 40.68], [-6.91, -0.03, 40.86], [-9.32, -1.62, 40.67], [-8.75, 3.39, 40.67], [-10.02, 2.57, 38.8], [-8.05, -0.8, 38.81], [-5.59, 3.17, 38.79], [-7.95, 1.65, 38.88], [-10.12, 0.12, 38.88], [-11.35, -0.62, 36.89], [-6.73, 2.39, 36.89], [-6.92, -0.03, 36.9], [-9.28, -1.54, 36.91], [-8.79, 3.31, 36.91], [-10.02, 2.6, 34.97], [-8.06, -0.83, 34.96], [-5.59, 3.17, 35.0], [-7.97, 1.65, 35.0], [-10.11, 0.11, 34.98], [-11.37, -0.64, 33.01], [-6.74, 2.38, 33.09], [-6.88, -0.07, 33.07], [-9.26, -1.58, 33.03], [-8.8, 3.32, 33.07], [-9.99, 2.43, 31.05], [-7.98, -0.86, 31.02], [-9.77, 4.93, 30.99], [-8.02, 1.54, 31.44], [-10.08, 0.11, 31.33]], "largest_force_eV_per_A": 0.07}, "run_times": ["structure search with the learned potential PET-MAD and D3 (222 atoms): 331 s on 16 vCPUs (AMD EPYC).", "r²SCAN+rVV10 potentials and edges of a bulk crystal in our DFT code (6 atoms): 5 s on 16 vCPUs (Intel Xeon).", "HSE06 band edges of a bulk crystal in our DFT code (6 atoms): 6 s on 16 vCPUs (AMD EPYC).", "r²SCAN+rVV10 relaxation of a slab in our DFT code, 3 runs (90 to 222 atoms): 52 to 663 s each on 16 vCPUs (AMD EPYC).", "r²SCAN+rVV10 single point of a slab in our DFT code (222 atoms): 576 s on 60 vCPUs (Intel Xeon).", "r²SCAN+rVV10 single point of a slab in our DFT code, 2 runs (90 to 132 atoms): 124 to 189 s each on 16 vCPUs (AMD EPYC)."]}